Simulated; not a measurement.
{"series": "Thermal ALD on RuAl(100) with Al(C2H5)3", "what_changes": "the metal's precursor", "about": "These values are gathered from the members' own records, and the series may have further members that aren't given here. A pair of members is compared in the methods that have both. The methods disagree on it if two put it in opposite orders, each by more than any stated margin, and it's otherwise too close to tell if one is within that margin. Signs are counted likewise. A percentage is null where the mean size is within the margin. Agreement between methods doesn't show that they're right.", "quantities": [{"quantity": "the lowest temperature at which the precursor by itself goes on depositing its metal, or a carbide, nitride, oxide or phosphide of it, in K", "methods_and_checks": ["Our own mean-field simulations of thermal ALD on one face of the film, every 25 °C from 50 to 650 °C, with rate constants from plane-wave DFT: rev-vdW-DF2's structures and vibrations, and each functional's single points. Doses are 10 Pa of the precursor for 2 s and 100 Pa of each co-reactant for 10 s. optB88-vdW is close kin to rev-vdW-DF2, and RPBE has no dispersion, which can give a molecule a false barrier to landing. The model has only the film's own surface and buries free carbon only where a quantity says so, so it can miss the decomposition that ends a real window. It assumes that by-products never return, so that an uphill cycle can run, that a dose of Si or B limits itself, and that just one layer of a compound film can react in a cycle, and mixes freely. It also assumes that H and a co-reactant's own species don't crowd the precursor's, though in DFT's layers they do. Many windows rest on that, so a note gives rev-vdW-DF2's value with shared crowding where it differs. Each cycle has its own list of steps, whose choice can change a carbon-bearing precursor's growth hundreds of times, and decide whether there is any. A full layer can jam, since a step's products need their whole size in it, which can give a false lack of growth. Growth can be very sensitive to those sizes: making one residue 7% smaller cut one cycle's a hundredfold, and giving fragments that differ only in H their own sizes, in place of one, moved some onsets by over 200 K, in several functionals alike. Growth counts as the film's where it's near its composition, the precursor doesn't go on depositing with its residues, and no one foreign solid stays favoured, with over one atom a nm² of its foreign elements on the face, through all the doses (in unlimited growth, the precursor's) of the last cycle, or of most of the last ones where they swing. One usually is after some dose, so a real film may be impure. Growth doesn't count as self-limited where a longer dose of the precursor, or of a co-reactant with Al or Zn, was found to raise the deposit steeply, to several layers. All four functionals put every checked deposition from a halide, a carbonyl or RuO4 too far uphill, by about half of its enthalpy's mean size, so a lack of growth, or etching, may be false even where they agree. This model missed our pass mark against published processes (70% of each outcome right, and temperatures within 50 K, better than guessing their median and 75% in order). So did an earlier version, whose cases guided its changes. It ran at its own doses, on flat faces, and is fitted to no case, but wasn't built blind to any. Growth counted, self-limited or not, at any temperature that the paper tried, unless one foreign solid stayed favoured. The figures are rev-vdW-DF2's. Its new cases are too few for a pass. Of 6 processes that grew the metal, it grew it in 3, but all of those are just old cases with one more dose. In 6 that grew an oxide or a nitride, it grew no metal, but nothing else either. For 7 precursors, its temperatures of decomposition were a mean 219 K from the published ones (42% of the absolute temperature; +162 K with its sign), or 120 K (23%; +40 K) if their carbon can become graphite, against 85 K for guessing their median. Many of the published ones are only upper bounds, and one is disputed. On the old cases, which are no test of the changes, it grew the metal in 19 of the 24 that did (RPBE in 4, and rev-vdW-DF2 in 2 if every adsorbate crowds every other), and wrongly in 3 of the 11 that didn't. It was off by 78 K (16%; +58 K) in 18 lowest reported temperatures of growth, against 47 K for guessing, and by 267 K (50%; +255 K) in 8 of decomposition, or 126 K (24%; +37 K) with graphite, against 86 K. Temperatures outside 50 to 650 °C count as those ends, and without graphite 9 of the 15 precursors didn't decompose below 650 °C. Most of the processes that grew the metal burn the ligands of Ru, Rh or Ir, and none confirms the model's growth from a chloride, or of a silicide or an aluminide. The model also missed our pass mark on published processes for Co, Cu, Ni, Pt, W and four nitrides, with no silicide or aluminide among them. They were listed beforehand, but the model was then changed after runs on closely related cycles, and a few weren't calculated. In rev-vdW-DF2 it grew the metal in 13 of 15 that did (7 if every adsorbate crowds every other, and 4 in RPBE), though two of those were only a Cu precursor's own decomposition. The count stayed at 13 until more of nitrogen's steps were added, which made it 14, but that came after these results had been seen, so the gain is no test. It grew the metal in just 2 of 12 more that had been set aside as poorer tests. It grew a conducting nitride in 2 of 10 that did, and only from 450 °C. Of 28 that gave an oxide, another nitride or nothing, it wrongly grew the conductor in 11 (4 with that crowding), and nothing in 14. With O₂ or O₃ as the only co-reactant, all 12 processes of Co, Cu, Ni and W really gave oxides, but it gave the metal in 7. It was off by a mean 122 K (23% of the absolute temperature; +89 K with its sign) in 11 lowest reported temperatures of growth, most of all on the nitrides, against 79 K for guessing their median. In 11 temperatures of decomposition, many only bounds and none on Cu or Ni, it was off by 264 K (51%; +264 K), or 135 K (26%; +84 K) with graphite, against 66 K. Those figures count as 650 °C the 2 that didn't grow below that, and the 7 that didn't decompose (1 with graphite)."], "members": [{"member": "Ru(C6H6)(chd)", "note": "No temperature can be given in r²SCAN+rVV10 and RPBE. Any metal from the precursor by itself grows at this compound face's rates, though it would soon cover the face, so such growth may be false. The precursor's carbon has no sink in the model's main runs, so any that stays shuts the face, and limits the growth by assumption. A lack of deposition by the precursor alone, or a window's upper end, is therefore no sign that it's stable. In the other limit, if its carbon can also become graphite with no barrier, which may be too easy, the precursor alone first goes on depositing at 475 °C in rev-vdW-DF2. Only bare C atoms and chains become graphite, so any other fragments can jam the face, and delay that by over 100 K.", "rev-vdW-DF2": 873.0, "optB88-vdW": 848.0}, {"member": "Ru(CO)5", "note": "Any metal from the precursor by itself grows at this compound face's rates, though it would soon cover the face, so such growth may be false. The precursor's carbon has no sink in the model's main runs, so any that stays shuts the face, and limits the growth by assumption. A lack of deposition by the precursor alone, or a window's upper end, is therefore no sign that it's stable. In the other limit, if its carbon can also become graphite with no barrier, which may be too easy, the precursor alone first goes on depositing at 425 °C in rev-vdW-DF2. Only bare C atoms and chains become graphite, so any other fragments can jam the face, and delay that by over 100 K.", "rev-vdW-DF2": 698.0, "r²SCAN+rVV10": 773.0, "optB88-vdW": 698.0, "RPBE": 798.0}, {"member": "Ru(EtCp)2", "note": "No temperature can be given in rev-vdW-DF2, r²SCAN+rVV10, optB88-vdW and RPBE. Its outcome depends on steps whose tops weren't found. The precursor's carbon has no sink in the model's main runs, so any that stays shuts the face, and limits the growth by assumption. A lack of deposition by the precursor alone, or a window's upper end, is therefore no sign that it's stable. In the other limit, if its carbon can also become graphite with no barrier, which may be too easy, the precursor alone still stops up to 650 °C in rev-vdW-DF2. Other residues, or fragments that don't reach bare C, can still shut the face, so that is no sign of stability either."}, {"member": "Ru(Me-amd)2(CO)2", "note": "No temperature can be given in RPBE. Its outcome depends on steps whose tops weren't found. Any metal from the precursor by itself grows at this compound face's rates, though it would soon cover the face, so such growth may be false. As the precursor lands, a ligand already lets go of much of its hold on the metal, so its binding includes that, and its first barriers aren't those of the whole molecule. Whether a search finds such a form is partly chance, and can make similar precursors' binding differ by over 2 eV. The precursor's carbon has no sink in the model's main runs, so any that stays shuts the face, and limits the growth by assumption. A lack of deposition by the precursor alone, or a window's upper end, is therefore no sign that it's stable. In the other limit, if its carbon can also become graphite with no barrier, which may be too easy, the precursor alone first goes on depositing at 400 °C in rev-vdW-DF2. Only bare C atoms and chains become graphite, so any other fragments can jam the face, and delay that by over 100 K.", "rev-vdW-DF2": 673.0, "r²SCAN+rVV10": 723.0, "optB88-vdW": 698.0}, {"member": "Ru(acac)2(CO)2", "note": "No temperature can be given in rev-vdW-DF2, r²SCAN+rVV10, optB88-vdW and RPBE. As the precursor lands, a ligand already lets go of much of its hold on the metal, so its binding includes that, and its first barriers aren't those of the whole molecule. Whether a search finds such a form is partly chance, and can make similar precursors' binding differ by over 2 eV. The precursor's carbon has no sink in the model's main runs, so any that stays shuts the face, and limits the growth by assumption. A lack of deposition by the precursor alone, or a window's upper end, is therefore no sign that it's stable. In the other limit, if its carbon can also become graphite with no barrier, which may be too easy, the precursor alone still stops up to 650 °C in rev-vdW-DF2. Other residues, or fragments that don't reach bare C, can still shut the face, so that is no sign of stability either."}, {"member": "Ru(acac)3", "note": "No temperature can be given in rev-vdW-DF2, r²SCAN+rVV10, optB88-vdW and RPBE. The precursor's carbon has no sink in the model's main runs, so any that stays shuts the face, and limits the growth by assumption. A lack of deposition by the precursor alone, or a window's upper end, is therefore no sign that it's stable. In the other limit, if its carbon can also become graphite with no barrier, which may be too easy, the precursor alone still stops up to 650 °C in rev-vdW-DF2. Other residues, or fragments that don't reach bare C, can still shut the face, so that is no sign of stability either. Near or below the simulated amounts of O*, DFT's layers rebuild the face or react, so their saturation is unsure, and a real face may go on reacting."}, {"member": "Ru(chd)(CO)3", "note": "No temperature can be given in RPBE. Any metal from the precursor by itself grows at this compound face's rates, though it would soon cover the face, so such growth may be false. The precursor's carbon has no sink in the model's main runs, so any that stays shuts the face, and limits the growth by assumption. A lack of deposition by the precursor alone, or a window's upper end, is therefore no sign that it's stable. In the other limit, if its carbon can also become graphite with no barrier, which may be too easy, the precursor alone first goes on depositing at 425 °C in rev-vdW-DF2. Only bare C atoms and chains become graphite, so any other fragments can jam the face, and delay that by over 100 K.", "rev-vdW-DF2": 698.0, "r²SCAN+rVV10": 773.0, "optB88-vdW": 698.0}, {"member": "Ru(dmbd)(CO)3", "note": "No temperature can be given in RPBE. Any metal from the precursor by itself grows at this compound face's rates, though it would soon cover the face, so such growth may be false. The precursor's carbon has no sink in the model's main runs, so any that stays shuts the face, and limits the growth by assumption. A lack of deposition by the precursor alone, or a window's upper end, is therefore no sign that it's stable. In the other limit, if its carbon can also become graphite with no barrier, which may be too easy, the precursor alone first goes on depositing at 425 °C in rev-vdW-DF2. Only bare C atoms and chains become graphite, so any other fragments can jam the face, and delay that by over 100 K.", "rev-vdW-DF2": 698.0, "r²SCAN+rVV10": 773.0, "optB88-vdW": 698.0}, {"member": "Ru(tmm)(CO)3", "note": "With shared crowding, 698 K. Any metal from the precursor by itself grows at this compound face's rates, though it would soon cover the face, so such growth may be false. The precursor's carbon has no sink in the model's main runs, so any that stays shuts the face, and limits the growth by assumption. A lack of deposition by the precursor alone, or a window's upper end, is therefore no sign that it's stable. In the other limit, if its carbon can also become graphite with no barrier, which may be too easy, the precursor alone first goes on depositing at 400 °C in rev-vdW-DF2. Only bare C atoms and chains become graphite, so any other fragments can jam the face, and delay that by over 100 K.", "rev-vdW-DF2": 673.0, "r²SCAN+rVV10": 698.0, "optB88-vdW": 698.0, "RPBE": 823.0}, {"member": "Ru3(CO)12", "note": "Any metal from the precursor by itself grows at this compound face's rates, though it would soon cover the face, so such growth may be false. The precursor's carbon has no sink in the model's main runs, so any that stays shuts the face, and limits the growth by assumption. A lack of deposition by the precursor alone, or a window's upper end, is therefore no sign that it's stable. In the other limit, if its carbon can also become graphite with no barrier, which may be too easy, the precursor alone first goes on depositing at 425 °C in rev-vdW-DF2. Only bare C atoms and chains become graphite, so any other fragments can jam the face, and delay that by over 100 K.", "rev-vdW-DF2": 698.0, "r²SCAN+rVV10": 773.0, "optB88-vdW": 698.0, "RPBE": 798.0}, {"member": "RuCl4", "note": "Any metal from the precursor by itself grows at this compound face's rates, though it would soon cover the face, so such growth may be false. RuCl3 (which is assumed to be as volatile as RuI3) leaves as fast as its vapour pressure in the model allows at 400 to 600 °C in rev-vdW-DF2; 350 to 600 °C in r²SCAN+rVV10; 425 to 650 °C in optB88-vdW. That rate is an upper bound, and the pressure can be several powers of ten off, so any etching, onset or end of growth there is unsure. Each functional takes free RuCl4 at its own lowest spin, with 0 unpaired electrons in rev-vdW-DF2, but 4 in r²SCAN+rVV10. On the face they all began from rev-vdW-DF2's spin, so one that favours another may bind it too weakly, by up to several tenths of an eV.", "rev-vdW-DF2": 548.0, "optB88-vdW": 548.0, "RPBE": 473.0}, {"member": "RuCp2", "note": "No temperature can be given in rev-vdW-DF2, r²SCAN+rVV10, optB88-vdW and RPBE. The precursor's carbon has no sink in the model's main runs, so any that stays shuts the face, and limits the growth by assumption. A lack of deposition by the precursor alone, or a window's upper end, is therefore no sign that it's stable. In the other limit, if its carbon can also become graphite with no barrier, which may be too easy, the precursor alone first goes on depositing at 525 °C in rev-vdW-DF2. Only bare C atoms and chains become graphite, so any other fragments can jam the face, and delay that by over 100 K."}, {"member": "RuF5", "note": "None up to 923 K in rev-vdW-DF2, r²SCAN+rVV10, optB88-vdW and RPBE. AlF or AlF3 or RuF4 (which is assumed to be as volatile as RhF4) leaves as fast as its vapour pressure in the model allows at 375 °C in rev-vdW-DF2; 175 and 475 to 525 °C in r²SCAN+rVV10; 150 to 175 and 425 °C in optB88-vdW. That rate is an upper bound, and the pressure can be several powers of ten off, so any etching, onset or end of growth there is unsure. Near or below the simulated amounts of F*, DFT's layers rebuild the face or react, so their saturation is unsure, and a real face may go on reacting."}, {"member": "RuH2(PF3)4", "note": "None up to 923 K in RPBE. With shared crowding, 698 K. Any metal from the precursor by itself grows at this compound face's rates, though it would soon cover the face, so such growth may be false. AlF3 leaves as fast as its vapour pressure in the model allows at 425 °C in optB88-vdW. That rate is an upper bound, and the pressure can be several powers of ten off, so any etching, onset or end of growth there is unsure.", "rev-vdW-DF2": 673.0, "r²SCAN+rVV10": 723.0, "optB88-vdW": 798.0}, {"member": "RuO4", "note": "None up to 923 K in rev-vdW-DF2, r²SCAN+rVV10, optB88-vdW and RPBE. Near or below the simulated amounts of O*, DFT's layers rebuild the face or react, so their saturation is unsure, and a real face may go on reacting."}, {"member": "[RuCl2(CO)3]2", "note": "Any metal from the precursor by itself grows at this compound face's rates, though it would soon cover the face, so such growth may be false. The precursor's carbon has no sink in the model's main runs, so any that stays shuts the face, and limits the growth by assumption. A lack of deposition by the precursor alone, or a window's upper end, is therefore no sign that it's stable. In the other limit, if its carbon can also become graphite with no barrier, which may be too easy, the precursor alone first goes on depositing at 475 °C in rev-vdW-DF2. Only bare C atoms and chains become graphite, so any other fragments can jam the face, and delay that by over 100 K.", "rev-vdW-DF2": 748.0, "r²SCAN+rVV10": 798.0, "optB88-vdW": 798.0, "RPBE": 848.0}]}, {"quantity": "the lowest temperature at which one dose of the precursor by itself leaves a C atom a nm² in broken ligands, in K", "methods_and_checks": ["Our own mean-field simulations of thermal ALD on one face of the film, every 25 °C from 50 to 650 °C, with rate constants from plane-wave DFT: rev-vdW-DF2's structures and vibrations, and each functional's single points. Doses are 10 Pa of the precursor for 2 s and 100 Pa of each co-reactant for 10 s. optB88-vdW is close kin to rev-vdW-DF2, and RPBE has no dispersion, which can give a molecule a false barrier to landing. The model has only the film's own surface and buries free carbon only where a quantity says so, so it can miss the decomposition that ends a real window. It assumes that by-products never return, so that an uphill cycle can run, that a dose of Si or B limits itself, and that just one layer of a compound film can react in a cycle, and mixes freely. It also assumes that H and a co-reactant's own species don't crowd the precursor's, though in DFT's layers they do. Many windows rest on that, so a note gives rev-vdW-DF2's value with shared crowding where it differs. Each cycle has its own list of steps, whose choice can change a carbon-bearing precursor's growth hundreds of times, and decide whether there is any. A full layer can jam, since a step's products need their whole size in it, which can give a false lack of growth. Growth can be very sensitive to those sizes: making one residue 7% smaller cut one cycle's a hundredfold, and giving fragments that differ only in H their own sizes, in place of one, moved some onsets by over 200 K, in several functionals alike. Growth counts as the film's where it's near its composition, the precursor doesn't go on depositing with its residues, and no one foreign solid stays favoured, with over one atom a nm² of its foreign elements on the face, through all the doses (in unlimited growth, the precursor's) of the last cycle, or of most of the last ones where they swing. One usually is after some dose, so a real film may be impure. Growth doesn't count as self-limited where a longer dose of the precursor, or of a co-reactant with Al or Zn, was found to raise the deposit steeply, to several layers. All four functionals put every checked deposition from a halide, a carbonyl or RuO4 too far uphill, by about half of its enthalpy's mean size, so a lack of growth, or etching, may be false even where they agree. This model missed our pass mark against published processes (70% of each outcome right, and temperatures within 50 K, better than guessing their median and 75% in order). So did an earlier version, whose cases guided its changes. It ran at its own doses, on flat faces, and is fitted to no case, but wasn't built blind to any. Growth counted, self-limited or not, at any temperature that the paper tried, unless one foreign solid stayed favoured. The figures are rev-vdW-DF2's. Its new cases are too few for a pass. Of 6 processes that grew the metal, it grew it in 3, but all of those are just old cases with one more dose. In 6 that grew an oxide or a nitride, it grew no metal, but nothing else either. For 7 precursors, its temperatures of decomposition were a mean 219 K from the published ones (42% of the absolute temperature; +162 K with its sign), or 120 K (23%; +40 K) if their carbon can become graphite, against 85 K for guessing their median. Many of the published ones are only upper bounds, and one is disputed. On the old cases, which are no test of the changes, it grew the metal in 19 of the 24 that did (RPBE in 4, and rev-vdW-DF2 in 2 if every adsorbate crowds every other), and wrongly in 3 of the 11 that didn't. It was off by 78 K (16%; +58 K) in 18 lowest reported temperatures of growth, against 47 K for guessing, and by 267 K (50%; +255 K) in 8 of decomposition, or 126 K (24%; +37 K) with graphite, against 86 K. Temperatures outside 50 to 650 °C count as those ends, and without graphite 9 of the 15 precursors didn't decompose below 650 °C. Most of the processes that grew the metal burn the ligands of Ru, Rh or Ir, and none confirms the model's growth from a chloride, or of a silicide or an aluminide. The model also missed our pass mark on published processes for Co, Cu, Ni, Pt, W and four nitrides, with no silicide or aluminide among them. They were listed beforehand, but the model was then changed after runs on closely related cycles, and a few weren't calculated. In rev-vdW-DF2 it grew the metal in 13 of 15 that did (7 if every adsorbate crowds every other, and 4 in RPBE), though two of those were only a Cu precursor's own decomposition. The count stayed at 13 until more of nitrogen's steps were added, which made it 14, but that came after these results had been seen, so the gain is no test. It grew the metal in just 2 of 12 more that had been set aside as poorer tests. It grew a conducting nitride in 2 of 10 that did, and only from 450 °C. Of 28 that gave an oxide, another nitride or nothing, it wrongly grew the conductor in 11 (4 with that crowding), and nothing in 14. With O₂ or O₃ as the only co-reactant, all 12 processes of Co, Cu, Ni and W really gave oxides, but it gave the metal in 7. It was off by a mean 122 K (23% of the absolute temperature; +89 K with its sign) in 11 lowest reported temperatures of growth, most of all on the nitrides, against 79 K for guessing their median. In 11 temperatures of decomposition, many only bounds and none on Cu or Ni, it was off by 264 K (51%; +264 K), or 135 K (26%; +84 K) with graphite, against 66 K. Those figures count as 650 °C the 2 that didn't grow below that, and the 7 that didn't decompose (1 with graphite)."], "members": [{"member": "Ru(C6H6)(chd)", "note": "None up to 923 K in RPBE. Perhaps lower in rev-vdW-DF2 and optB88-vdW. Any metal from the precursor by itself grows at this compound face's rates, though it would soon cover the face, so such growth may be false. The precursor's carbon has no sink in the model's main runs, so any that stays shuts the face, and limits the growth by assumption. A lack of deposition by the precursor alone, or a window's upper end, is therefore no sign that it's stable. In the other limit, if its carbon can also become graphite with no barrier, which may be too easy, the precursor alone first goes on depositing at 475 °C in rev-vdW-DF2. Only bare C atoms and chains become graphite, so any other fragments can jam the face, and delay that by over 100 K.", "rev-vdW-DF2": 323.0, "r²SCAN+rVV10": 848.0, "optB88-vdW": 323.0}, {"member": "Ru(CO)5", "note": "None up to 923 K in rev-vdW-DF2, r²SCAN+rVV10, optB88-vdW and RPBE. Any metal from the precursor by itself grows at this compound face's rates, though it would soon cover the face, so such growth may be false. The precursor's carbon has no sink in the model's main runs, so any that stays shuts the face, and limits the growth by assumption. A lack of deposition by the precursor alone, or a window's upper end, is therefore no sign that it's stable. In the other limit, if its carbon can also become graphite with no barrier, which may be too easy, the precursor alone first goes on depositing at 425 °C in rev-vdW-DF2. Only bare C atoms and chains become graphite, so any other fragments can jam the face, and delay that by over 100 K."}, {"member": "Ru(EtCp)2", "note": "None up to 923 K in rev-vdW-DF2, r²SCAN+rVV10, optB88-vdW and RPBE. Its outcome depends on steps whose tops weren't found. The precursor's carbon has no sink in the model's main runs, so any that stays shuts the face, and limits the growth by assumption. A lack of deposition by the precursor alone, or a window's upper end, is therefore no sign that it's stable. In the other limit, if its carbon can also become graphite with no barrier, which may be too easy, the precursor alone still stops up to 650 °C in rev-vdW-DF2. Other residues, or fragments that don't reach bare C, can still shut the face, so that is no sign of stability either."}, {"member": "Ru(Me-amd)2(CO)2", "note": "None up to 923 K in RPBE. Its outcome depends on steps whose tops weren't found. Any metal from the precursor by itself grows at this compound face's rates, though it would soon cover the face, so such growth may be false. As the precursor lands, a ligand already lets go of much of its hold on the metal, so its binding includes that, and its first barriers aren't those of the whole molecule. Whether a search finds such a form is partly chance, and can make similar precursors' binding differ by over 2 eV. The precursor's carbon has no sink in the model's main runs, so any that stays shuts the face, and limits the growth by assumption. A lack of deposition by the precursor alone, or a window's upper end, is therefore no sign that it's stable. In the other limit, if its carbon can also become graphite with no barrier, which may be too easy, the precursor alone first goes on depositing at 400 °C in rev-vdW-DF2. Only bare C atoms and chains become graphite, so any other fragments can jam the face, and delay that by over 100 K.", "rev-vdW-DF2": 523.0, "optB88-vdW": 548.0}, {"member": "Ru(acac)2(CO)2", "note": "Perhaps lower in rev-vdW-DF2, r²SCAN+rVV10, optB88-vdW and RPBE. As the precursor lands, a ligand already lets go of much of its hold on the metal, so its binding includes that, and its first barriers aren't those of the whole molecule. Whether a search finds such a form is partly chance, and can make similar precursors' binding differ by over 2 eV. The precursor's carbon has no sink in the model's main runs, so any that stays shuts the face, and limits the growth by assumption. A lack of deposition by the precursor alone, or a window's upper end, is therefore no sign that it's stable. In the other limit, if its carbon can also become graphite with no barrier, which may be too easy, the precursor alone still stops up to 650 °C in rev-vdW-DF2. Other residues, or fragments that don't reach bare C, can still shut the face, so that is no sign of stability either.", "rev-vdW-DF2": 323.0, "r²SCAN+rVV10": 323.0, "optB88-vdW": 323.0, "RPBE": 323.0}, {"member": "Ru(acac)3", "note": "Perhaps lower in rev-vdW-DF2, r²SCAN+rVV10 and optB88-vdW. The precursor's carbon has no sink in the model's main runs, so any that stays shuts the face, and limits the growth by assumption. A lack of deposition by the precursor alone, or a window's upper end, is therefore no sign that it's stable. In the other limit, if its carbon can also become graphite with no barrier, which may be too easy, the precursor alone still stops up to 650 °C in rev-vdW-DF2. Other residues, or fragments that don't reach bare C, can still shut the face, so that is no sign of stability either. Near or below the simulated amounts of O*, DFT's layers rebuild the face or react, so their saturation is unsure, and a real face may go on reacting.", "rev-vdW-DF2": 323.0, "r²SCAN+rVV10": 323.0, "optB88-vdW": 323.0, "RPBE": 348.0}, {"member": "Ru(chd)(CO)3", "note": "None up to 923 K in rev-vdW-DF2, r²SCAN+rVV10, optB88-vdW and RPBE. Any metal from the precursor by itself grows at this compound face's rates, though it would soon cover the face, so such growth may be false. The precursor's carbon has no sink in the model's main runs, so any that stays shuts the face, and limits the growth by assumption. A lack of deposition by the precursor alone, or a window's upper end, is therefore no sign that it's stable. In the other limit, if its carbon can also become graphite with no barrier, which may be too easy, the precursor alone first goes on depositing at 425 °C in rev-vdW-DF2. Only bare C atoms and chains become graphite, so any other fragments can jam the face, and delay that by over 100 K."}, {"member": "Ru(dmbd)(CO)3", "note": "None up to 923 K in RPBE. Any metal from the precursor by itself grows at this compound face's rates, though it would soon cover the face, so such growth may be false. The precursor's carbon has no sink in the model's main runs, so any that stays shuts the face, and limits the growth by assumption. A lack of deposition by the precursor alone, or a window's upper end, is therefore no sign that it's stable. In the other limit, if its carbon can also become graphite with no barrier, which may be too easy, the precursor alone first goes on depositing at 425 °C in rev-vdW-DF2. Only bare C atoms and chains become graphite, so any other fragments can jam the face, and delay that by over 100 K."}, {"member": "Ru(tmm)(CO)3", "note": "None up to 923 K in RPBE. With shared crowding, 673 K. Any metal from the precursor by itself grows at this compound face's rates, though it would soon cover the face, so such growth may be false. The precursor's carbon has no sink in the model's main runs, so any that stays shuts the face, and limits the growth by assumption. A lack of deposition by the precursor alone, or a window's upper end, is therefore no sign that it's stable. In the other limit, if its carbon can also become graphite with no barrier, which may be too easy, the precursor alone first goes on depositing at 400 °C in rev-vdW-DF2. Only bare C atoms and chains become graphite, so any other fragments can jam the face, and delay that by over 100 K.", "r²SCAN+rVV10": 698.0}, {"member": "Ru3(CO)12", "note": "None up to 923 K in rev-vdW-DF2, r²SCAN+rVV10, optB88-vdW and RPBE. Any metal from the precursor by itself grows at this compound face's rates, though it would soon cover the face, so such growth may be false. The precursor's carbon has no sink in the model's main runs, so any that stays shuts the face, and limits the growth by assumption. A lack of deposition by the precursor alone, or a window's upper end, is therefore no sign that it's stable. In the other limit, if its carbon can also become graphite with no barrier, which may be too easy, the precursor alone first goes on depositing at 425 °C in rev-vdW-DF2. Only bare C atoms and chains become graphite, so any other fragments can jam the face, and delay that by over 100 K."}, {"member": "RuCp2", "note": "None up to 923 K in RPBE. The precursor's carbon has no sink in the model's main runs, so any that stays shuts the face, and limits the growth by assumption. A lack of deposition by the precursor alone, or a window's upper end, is therefore no sign that it's stable. In the other limit, if its carbon can also become graphite with no barrier, which may be too easy, the precursor alone first goes on depositing at 525 °C in rev-vdW-DF2. Only bare C atoms and chains become graphite, so any other fragments can jam the face, and delay that by over 100 K.", "rev-vdW-DF2": 723.0, "r²SCAN+rVV10": 748.0, "optB88-vdW": 623.0}, {"member": "[RuCl2(CO)3]2", "note": "None up to 923 K in rev-vdW-DF2, r²SCAN+rVV10, optB88-vdW and RPBE. Any metal from the precursor by itself grows at this compound face's rates, though it would soon cover the face, so such growth may be false. The precursor's carbon has no sink in the model's main runs, so any that stays shuts the face, and limits the growth by assumption. A lack of deposition by the precursor alone, or a window's upper end, is therefore no sign that it's stable. In the other limit, if its carbon can also become graphite with no barrier, which may be too easy, the precursor alone first goes on depositing at 475 °C in rev-vdW-DF2. Only bare C atoms and chains become graphite, so any other fragments can jam the face, and delay that by over 100 K."}]}, {"quantity": "the lowest temperature at which the precursor by itself goes on depositing if its carbon can also become graphite with no barrier, in K", "methods_and_checks": ["Our own mean-field simulations of thermal ALD on one face of the film, every 25 °C from 50 to 650 °C, with rate constants from plane-wave DFT: rev-vdW-DF2's structures and vibrations, and each functional's single points. Doses are 10 Pa of the precursor for 2 s and 100 Pa of each co-reactant for 10 s. optB88-vdW is close kin to rev-vdW-DF2, and RPBE has no dispersion, which can give a molecule a false barrier to landing. The model has only the film's own surface and buries free carbon only where a quantity says so, so it can miss the decomposition that ends a real window. It assumes that by-products never return, so that an uphill cycle can run, that a dose of Si or B limits itself, and that just one layer of a compound film can react in a cycle, and mixes freely. It also assumes that H and a co-reactant's own species don't crowd the precursor's, though in DFT's layers they do. Many windows rest on that, so a note gives rev-vdW-DF2's value with shared crowding where it differs. Each cycle has its own list of steps, whose choice can change a carbon-bearing precursor's growth hundreds of times, and decide whether there is any. A full layer can jam, since a step's products need their whole size in it, which can give a false lack of growth. Growth can be very sensitive to those sizes: making one residue 7% smaller cut one cycle's a hundredfold, and giving fragments that differ only in H their own sizes, in place of one, moved some onsets by over 200 K, in several functionals alike. Growth counts as the film's where it's near its composition, the precursor doesn't go on depositing with its residues, and no one foreign solid stays favoured, with over one atom a nm² of its foreign elements on the face, through all the doses (in unlimited growth, the precursor's) of the last cycle, or of most of the last ones where they swing. One usually is after some dose, so a real film may be impure. Growth doesn't count as self-limited where a longer dose of the precursor, or of a co-reactant with Al or Zn, was found to raise the deposit steeply, to several layers. All four functionals put every checked deposition from a halide, a carbonyl or RuO4 too far uphill, by about half of its enthalpy's mean size, so a lack of growth, or etching, may be false even where they agree. This model missed our pass mark against published processes (70% of each outcome right, and temperatures within 50 K, better than guessing their median and 75% in order). So did an earlier version, whose cases guided its changes. It ran at its own doses, on flat faces, and is fitted to no case, but wasn't built blind to any. Growth counted, self-limited or not, at any temperature that the paper tried, unless one foreign solid stayed favoured. The figures are rev-vdW-DF2's. Its new cases are too few for a pass. Of 6 processes that grew the metal, it grew it in 3, but all of those are just old cases with one more dose. In 6 that grew an oxide or a nitride, it grew no metal, but nothing else either. For 7 precursors, its temperatures of decomposition were a mean 219 K from the published ones (42% of the absolute temperature; +162 K with its sign), or 120 K (23%; +40 K) if their carbon can become graphite, against 85 K for guessing their median. Many of the published ones are only upper bounds, and one is disputed. On the old cases, which are no test of the changes, it grew the metal in 19 of the 24 that did (RPBE in 4, and rev-vdW-DF2 in 2 if every adsorbate crowds every other), and wrongly in 3 of the 11 that didn't. It was off by 78 K (16%; +58 K) in 18 lowest reported temperatures of growth, against 47 K for guessing, and by 267 K (50%; +255 K) in 8 of decomposition, or 126 K (24%; +37 K) with graphite, against 86 K. Temperatures outside 50 to 650 °C count as those ends, and without graphite 9 of the 15 precursors didn't decompose below 650 °C. Most of the processes that grew the metal burn the ligands of Ru, Rh or Ir, and none confirms the model's growth from a chloride, or of a silicide or an aluminide. The model also missed our pass mark on published processes for Co, Cu, Ni, Pt, W and four nitrides, with no silicide or aluminide among them. They were listed beforehand, but the model was then changed after runs on closely related cycles, and a few weren't calculated. In rev-vdW-DF2 it grew the metal in 13 of 15 that did (7 if every adsorbate crowds every other, and 4 in RPBE), though two of those were only a Cu precursor's own decomposition. The count stayed at 13 until more of nitrogen's steps were added, which made it 14, but that came after these results had been seen, so the gain is no test. It grew the metal in just 2 of 12 more that had been set aside as poorer tests. It grew a conducting nitride in 2 of 10 that did, and only from 450 °C. Of 28 that gave an oxide, another nitride or nothing, it wrongly grew the conductor in 11 (4 with that crowding), and nothing in 14. With O₂ or O₃ as the only co-reactant, all 12 processes of Co, Cu, Ni and W really gave oxides, but it gave the metal in 7. It was off by a mean 122 K (23% of the absolute temperature; +89 K with its sign) in 11 lowest reported temperatures of growth, most of all on the nitrides, against 79 K for guessing their median. In 11 temperatures of decomposition, many only bounds and none on Cu or Ni, it was off by 264 K (51%; +264 K), or 135 K (26%; +84 K) with graphite, against 66 K. Those figures count as 650 °C the 2 that didn't grow below that, and the 7 that didn't decompose (1 with graphite)."], "members": [{"member": "Ru(C6H6)(chd)", "note": "No temperature can be given in r²SCAN+rVV10 and RPBE. Any metal from the precursor by itself grows at this compound face's rates, though it would soon cover the face, so such growth may be false. The precursor's carbon has no sink in the model's main runs, so any that stays shuts the face, and limits the growth by assumption. A lack of deposition by the precursor alone, or a window's upper end, is therefore no sign that it's stable. In the other limit, if its carbon can also become graphite with no barrier, which may be too easy, the precursor alone first goes on depositing at 475 °C in rev-vdW-DF2. Only bare C atoms and chains become graphite, so any other fragments can jam the face, and delay that by over 100 K.", "rev-vdW-DF2": 748.0, "optB88-vdW": 723.0}, {"member": "Ru(CO)5", "note": "Any metal from the precursor by itself grows at this compound face's rates, though it would soon cover the face, so such growth may be false. The precursor's carbon has no sink in the model's main runs, so any that stays shuts the face, and limits the growth by assumption. A lack of deposition by the precursor alone, or a window's upper end, is therefore no sign that it's stable. In the other limit, if its carbon can also become graphite with no barrier, which may be too easy, the precursor alone first goes on depositing at 425 °C in rev-vdW-DF2. Only bare C atoms and chains become graphite, so any other fragments can jam the face, and delay that by over 100 K.", "rev-vdW-DF2": 698.0, "r²SCAN+rVV10": 773.0, "optB88-vdW": 698.0, "RPBE": 798.0}, {"member": "Ru(EtCp)2", "note": "No temperature can be given in rev-vdW-DF2, r²SCAN+rVV10, optB88-vdW and RPBE. Its outcome depends on steps whose tops weren't found. The precursor's carbon has no sink in the model's main runs, so any that stays shuts the face, and limits the growth by assumption. A lack of deposition by the precursor alone, or a window's upper end, is therefore no sign that it's stable. In the other limit, if its carbon can also become graphite with no barrier, which may be too easy, the precursor alone still stops up to 650 °C in rev-vdW-DF2. Other residues, or fragments that don't reach bare C, can still shut the face, so that is no sign of stability either."}, {"member": "Ru(Me-amd)2(CO)2", "note": "No temperature can be given in RPBE. Its outcome depends on steps whose tops weren't found. Any metal from the precursor by itself grows at this compound face's rates, though it would soon cover the face, so such growth may be false. As the precursor lands, a ligand already lets go of much of its hold on the metal, so its binding includes that, and its first barriers aren't those of the whole molecule. Whether a search finds such a form is partly chance, and can make similar precursors' binding differ by over 2 eV. The precursor's carbon has no sink in the model's main runs, so any that stays shuts the face, and limits the growth by assumption. A lack of deposition by the precursor alone, or a window's upper end, is therefore no sign that it's stable. In the other limit, if its carbon can also become graphite with no barrier, which may be too easy, the precursor alone first goes on depositing at 400 °C in rev-vdW-DF2. Only bare C atoms and chains become graphite, so any other fragments can jam the face, and delay that by over 100 K.", "rev-vdW-DF2": 673.0, "r²SCAN+rVV10": 723.0, "optB88-vdW": 698.0}, {"member": "Ru(acac)2(CO)2", "note": "No temperature can be given in rev-vdW-DF2, r²SCAN+rVV10 and optB88-vdW. As the precursor lands, a ligand already lets go of much of its hold on the metal, so its binding includes that, and its first barriers aren't those of the whole molecule. Whether a search finds such a form is partly chance, and can make similar precursors' binding differ by over 2 eV. The precursor's carbon has no sink in the model's main runs, so any that stays shuts the face, and limits the growth by assumption. A lack of deposition by the precursor alone, or a window's upper end, is therefore no sign that it's stable. In the other limit, if its carbon can also become graphite with no barrier, which may be too easy, the precursor alone still stops up to 650 °C in rev-vdW-DF2. Other residues, or fragments that don't reach bare C, can still shut the face, so that is no sign of stability either.", "RPBE": 898.0}, {"member": "Ru(acac)3", "note": "No temperature can be given in rev-vdW-DF2, r²SCAN+rVV10, optB88-vdW and RPBE. With shared crowding, 923 K. The precursor's carbon has no sink in the model's main runs, so any that stays shuts the face, and limits the growth by assumption. A lack of deposition by the precursor alone, or a window's upper end, is therefore no sign that it's stable. In the other limit, if its carbon can also become graphite with no barrier, which may be too easy, the precursor alone still stops up to 650 °C in rev-vdW-DF2. Other residues, or fragments that don't reach bare C, can still shut the face, so that is no sign of stability either. Near or below the simulated amounts of O*, DFT's layers rebuild the face or react, so their saturation is unsure, and a real face may go on reacting."}, {"member": "Ru(chd)(CO)3", "note": "No temperature can be given in RPBE. Any metal from the precursor by itself grows at this compound face's rates, though it would soon cover the face, so such growth may be false. The precursor's carbon has no sink in the model's main runs, so any that stays shuts the face, and limits the growth by assumption. A lack of deposition by the precursor alone, or a window's upper end, is therefore no sign that it's stable. In the other limit, if its carbon can also become graphite with no barrier, which may be too easy, the precursor alone first goes on depositing at 425 °C in rev-vdW-DF2. Only bare C atoms and chains become graphite, so any other fragments can jam the face, and delay that by over 100 K.", "rev-vdW-DF2": 698.0, "r²SCAN+rVV10": 773.0, "optB88-vdW": 698.0}, {"member": "Ru(dmbd)(CO)3", "note": "No temperature can be given in RPBE. Any metal from the precursor by itself grows at this compound face's rates, though it would soon cover the face, so such growth may be false. The precursor's carbon has no sink in the model's main runs, so any that stays shuts the face, and limits the growth by assumption. A lack of deposition by the precursor alone, or a window's upper end, is therefore no sign that it's stable. In the other limit, if its carbon can also become graphite with no barrier, which may be too easy, the precursor alone first goes on depositing at 425 °C in rev-vdW-DF2. Only bare C atoms and chains become graphite, so any other fragments can jam the face, and delay that by over 100 K.", "rev-vdW-DF2": 698.0, "r²SCAN+rVV10": 773.0, "optB88-vdW": 698.0}, {"member": "Ru(tmm)(CO)3", "note": "With shared crowding, 698 K. Any metal from the precursor by itself grows at this compound face's rates, though it would soon cover the face, so such growth may be false. The precursor's carbon has no sink in the model's main runs, so any that stays shuts the face, and limits the growth by assumption. A lack of deposition by the precursor alone, or a window's upper end, is therefore no sign that it's stable. In the other limit, if its carbon can also become graphite with no barrier, which may be too easy, the precursor alone first goes on depositing at 400 °C in rev-vdW-DF2. Only bare C atoms and chains become graphite, so any other fragments can jam the face, and delay that by over 100 K.", "rev-vdW-DF2": 673.0, "r²SCAN+rVV10": 698.0, "optB88-vdW": 698.0, "RPBE": 823.0}, {"member": "Ru3(CO)12", "note": "Any metal from the precursor by itself grows at this compound face's rates, though it would soon cover the face, so such growth may be false. The precursor's carbon has no sink in the model's main runs, so any that stays shuts the face, and limits the growth by assumption. A lack of deposition by the precursor alone, or a window's upper end, is therefore no sign that it's stable. In the other limit, if its carbon can also become graphite with no barrier, which may be too easy, the precursor alone first goes on depositing at 425 °C in rev-vdW-DF2. Only bare C atoms and chains become graphite, so any other fragments can jam the face, and delay that by over 100 K.", "rev-vdW-DF2": 698.0, "r²SCAN+rVV10": 773.0, "optB88-vdW": 698.0, "RPBE": 798.0}, {"member": "RuCp2", "note": "No temperature can be given in RPBE. The precursor's carbon has no sink in the model's main runs, so any that stays shuts the face, and limits the growth by assumption. A lack of deposition by the precursor alone, or a window's upper end, is therefore no sign that it's stable. In the other limit, if its carbon can also become graphite with no barrier, which may be too easy, the precursor alone first goes on depositing at 525 °C in rev-vdW-DF2. Only bare C atoms and chains become graphite, so any other fragments can jam the face, and delay that by over 100 K.", "rev-vdW-DF2": 798.0, "r²SCAN+rVV10": 848.0, "optB88-vdW": 748.0}, {"member": "[RuCl2(CO)3]2", "note": "Any metal from the precursor by itself grows at this compound face's rates, though it would soon cover the face, so such growth may be false. The precursor's carbon has no sink in the model's main runs, so any that stays shuts the face, and limits the growth by assumption. A lack of deposition by the precursor alone, or a window's upper end, is therefore no sign that it's stable. In the other limit, if its carbon can also become graphite with no barrier, which may be too easy, the precursor alone first goes on depositing at 475 °C in rev-vdW-DF2. Only bare C atoms and chains become graphite, so any other fragments can jam the face, and delay that by over 100 K.", "rev-vdW-DF2": 748.0, "r²SCAN+rVV10": 798.0, "optB88-vdW": 798.0, "RPBE": 848.0}], "agreement": {"margin": 25.0, "all methods but RPBE": {"on_each_member's_sign": {"agree": 9, "disagree": 0}, "on_each_pair's_order": {"agree": 8, "disagree": 1, "too_close_to_tell": 27}}, "all methods": {"on_each_member's_sign": {"agree": 9, "disagree": 0}, "on_each_pair's_order": {"agree": 7, "disagree": 1, "too_close_to_tell": 28}}, "optB88-vdW against rev-vdW-DF2": {"on_each_member's_sign": {"agree": 9, "disagree": 0}, "on_each_pair's_order": {"agree": 12, "disagree": 1, "too_close_to_tell": 23}, "mean_difference": 2.78, "mean_absolute_difference_as_percent_of_the_mean_size": 2.7, "mean_absolute_difference_in_changes_between_members_as_percent_of_their_mean_size": 72.7}, "r²SCAN+rVV10 against rev-vdW-DF2": {"on_each_member's_sign": {"agree": 8, "disagree": 0}, "on_each_pair's_order": {"agree": 9, "disagree": 0, "too_close_to_tell": 19}, "mean_difference": 59.4, "mean_absolute_difference_as_percent_of_the_mean_size": 8.4, "mean_absolute_difference_in_changes_between_members_as_percent_of_their_mean_size": 46.0}, "RPBE against rev-vdW-DF2": {"on_each_member's_sign": {"agree": 4, "disagree": 0}, "on_each_pair's_order": {"agree": 2, "disagree": 0, "too_close_to_tell": 4}, "mean_difference": 112.0, "mean_absolute_difference_as_percent_of_the_mean_size": 16.0, "mean_absolute_difference_in_changes_between_members_as_percent_of_their_mean_size": 66.7}}}, {"quantity": "the width of the film's window of self-limited growth up to 400 °C, in K (25 for each temperature in it)", "methods_and_checks": ["Our own mean-field simulations of thermal ALD on one face of the film, every 25 °C from 50 to 650 °C, with rate constants from plane-wave DFT: rev-vdW-DF2's structures and vibrations, and each functional's single points. Doses are 10 Pa of the precursor for 2 s and 100 Pa of each co-reactant for 10 s. optB88-vdW is close kin to rev-vdW-DF2, and RPBE has no dispersion, which can give a molecule a false barrier to landing. The model has only the film's own surface and buries free carbon only where a quantity says so, so it can miss the decomposition that ends a real window. It assumes that by-products never return, so that an uphill cycle can run, that a dose of Si or B limits itself, and that just one layer of a compound film can react in a cycle, and mixes freely. It also assumes that H and a co-reactant's own species don't crowd the precursor's, though in DFT's layers they do. Many windows rest on that, so a note gives rev-vdW-DF2's value with shared crowding where it differs. Each cycle has its own list of steps, whose choice can change a carbon-bearing precursor's growth hundreds of times, and decide whether there is any. A full layer can jam, since a step's products need their whole size in it, which can give a false lack of growth. Growth can be very sensitive to those sizes: making one residue 7% smaller cut one cycle's a hundredfold, and giving fragments that differ only in H their own sizes, in place of one, moved some onsets by over 200 K, in several functionals alike. Growth counts as the film's where it's near its composition, the precursor doesn't go on depositing with its residues, and no one foreign solid stays favoured, with over one atom a nm² of its foreign elements on the face, through all the doses (in unlimited growth, the precursor's) of the last cycle, or of most of the last ones where they swing. One usually is after some dose, so a real film may be impure. Growth doesn't count as self-limited where a longer dose of the precursor, or of a co-reactant with Al or Zn, was found to raise the deposit steeply, to several layers. All four functionals put every checked deposition from a halide, a carbonyl or RuO4 too far uphill, by about half of its enthalpy's mean size, so a lack of growth, or etching, may be false even where they agree. This model missed our pass mark against published processes (70% of each outcome right, and temperatures within 50 K, better than guessing their median and 75% in order). So did an earlier version, whose cases guided its changes. It ran at its own doses, on flat faces, and is fitted to no case, but wasn't built blind to any. Growth counted, self-limited or not, at any temperature that the paper tried, unless one foreign solid stayed favoured. The figures are rev-vdW-DF2's. Its new cases are too few for a pass. Of 6 processes that grew the metal, it grew it in 3, but all of those are just old cases with one more dose. In 6 that grew an oxide or a nitride, it grew no metal, but nothing else either. For 7 precursors, its temperatures of decomposition were a mean 219 K from the published ones (42% of the absolute temperature; +162 K with its sign), or 120 K (23%; +40 K) if their carbon can become graphite, against 85 K for guessing their median. Many of the published ones are only upper bounds, and one is disputed. On the old cases, which are no test of the changes, it grew the metal in 19 of the 24 that did (RPBE in 4, and rev-vdW-DF2 in 2 if every adsorbate crowds every other), and wrongly in 3 of the 11 that didn't. It was off by 78 K (16%; +58 K) in 18 lowest reported temperatures of growth, against 47 K for guessing, and by 267 K (50%; +255 K) in 8 of decomposition, or 126 K (24%; +37 K) with graphite, against 86 K. Temperatures outside 50 to 650 °C count as those ends, and without graphite 9 of the 15 precursors didn't decompose below 650 °C. Most of the processes that grew the metal burn the ligands of Ru, Rh or Ir, and none confirms the model's growth from a chloride, or of a silicide or an aluminide. The model also missed our pass mark on published processes for Co, Cu, Ni, Pt, W and four nitrides, with no silicide or aluminide among them. They were listed beforehand, but the model was then changed after runs on closely related cycles, and a few weren't calculated. In rev-vdW-DF2 it grew the metal in 13 of 15 that did (7 if every adsorbate crowds every other, and 4 in RPBE), though two of those were only a Cu precursor's own decomposition. The count stayed at 13 until more of nitrogen's steps were added, which made it 14, but that came after these results had been seen, so the gain is no test. It grew the metal in just 2 of 12 more that had been set aside as poorer tests. It grew a conducting nitride in 2 of 10 that did, and only from 450 °C. Of 28 that gave an oxide, another nitride or nothing, it wrongly grew the conductor in 11 (4 with that crowding), and nothing in 14. With O₂ or O₃ as the only co-reactant, all 12 processes of Co, Cu, Ni and W really gave oxides, but it gave the metal in 7. It was off by a mean 122 K (23% of the absolute temperature; +89 K with its sign) in 11 lowest reported temperatures of growth, most of all on the nitrides, against 79 K for guessing their median. In 11 temperatures of decomposition, many only bounds and none on Cu or Ni, it was off by 264 K (51%; +264 K), or 135 K (26%; +84 K) with graphite, against 66 K. Those figures count as 650 °C the 2 that didn't grow below that, and the 7 that didn't decompose (1 with graphite)."], "members": [{"member": "Ru(C6H6)(chd)", "note": "Any metal from the precursor by itself grows at this compound face's rates, though it would soon cover the face, so such growth may be false. The precursor's carbon has no sink in the model's main runs, so any that stays shuts the face, and limits the growth by assumption. A lack of deposition by the precursor alone, or a window's upper end, is therefore no sign that it's stable. In the other limit, if its carbon can also become graphite with no barrier, which may be too easy, the precursor alone first goes on depositing at 475 °C in rev-vdW-DF2. Only bare C atoms and chains become graphite, so any other fragments can jam the face, and delay that by over 100 K.", "rev-vdW-DF2": 0.0, "r²SCAN+rVV10": 0.0, "optB88-vdW": 0.0, "RPBE": 0.0}, {"member": "Ru(CO)5", "note": "Any metal from the precursor by itself grows at this compound face's rates, though it would soon cover the face, so such growth may be false. The precursor's carbon has no sink in the model's main runs, so any that stays shuts the face, and limits the growth by assumption. A lack of deposition by the precursor alone, or a window's upper end, is therefore no sign that it's stable. In the other limit, if its carbon can also become graphite with no barrier, which may be too easy, the precursor alone first goes on depositing at 425 °C in rev-vdW-DF2. Only bare C atoms and chains become graphite, so any other fragments can jam the face, and delay that by over 100 K.", "rev-vdW-DF2": 0.0, "r²SCAN+rVV10": 0.0, "optB88-vdW": 0.0, "RPBE": 0.0}, {"member": "Ru(EtCp)2", "note": "Its outcome depends on steps whose tops weren't found. The precursor's carbon has no sink in the model's main runs, so any that stays shuts the face, and limits the growth by assumption. A lack of deposition by the precursor alone, or a window's upper end, is therefore no sign that it's stable. In the other limit, if its carbon can also become graphite with no barrier, which may be too easy, the precursor alone still stops up to 650 °C in rev-vdW-DF2. Other residues, or fragments that don't reach bare C, can still shut the face, so that is no sign of stability either.", "rev-vdW-DF2": 0.0, "r²SCAN+rVV10": 0.0, "optB88-vdW": 0.0, "RPBE": 0.0}, {"member": "Ru(Me-amd)2(CO)2", "note": "Its outcome depends on steps whose tops weren't found. Any metal from the precursor by itself grows at this compound face's rates, though it would soon cover the face, so such growth may be false. As the precursor lands, a ligand already lets go of much of its hold on the metal, so its binding includes that, and its first barriers aren't those of the whole molecule. Whether a search finds such a form is partly chance, and can make similar precursors' binding differ by over 2 eV. The precursor's carbon has no sink in the model's main runs, so any that stays shuts the face, and limits the growth by assumption. A lack of deposition by the precursor alone, or a window's upper end, is therefore no sign that it's stable. In the other limit, if its carbon can also become graphite with no barrier, which may be too easy, the precursor alone first goes on depositing at 400 °C in rev-vdW-DF2. Only bare C atoms and chains become graphite, so any other fragments can jam the face, and delay that by over 100 K.", "rev-vdW-DF2": 0.0, "r²SCAN+rVV10": 0.0, "optB88-vdW": 0.0, "RPBE": 0.0}, {"member": "Ru(acac)2(CO)2", "note": "As the precursor lands, a ligand already lets go of much of its hold on the metal, so its binding includes that, and its first barriers aren't those of the whole molecule. Whether a search finds such a form is partly chance, and can make similar precursors' binding differ by over 2 eV. The precursor's carbon has no sink in the model's main runs, so any that stays shuts the face, and limits the growth by assumption. A lack of deposition by the precursor alone, or a window's upper end, is therefore no sign that it's stable. In the other limit, if its carbon can also become graphite with no barrier, which may be too easy, the precursor alone still stops up to 650 °C in rev-vdW-DF2. Other residues, or fragments that don't reach bare C, can still shut the face, so that is no sign of stability either.", "rev-vdW-DF2": 0.0, "r²SCAN+rVV10": 0.0, "optB88-vdW": 0.0, "RPBE": 0.0}, {"member": "Ru(acac)3", "note": "The precursor's carbon has no sink in the model's main runs, so any that stays shuts the face, and limits the growth by assumption. A lack of deposition by the precursor alone, or a window's upper end, is therefore no sign that it's stable. In the other limit, if its carbon can also become graphite with no barrier, which may be too easy, the precursor alone still stops up to 650 °C in rev-vdW-DF2. Other residues, or fragments that don't reach bare C, can still shut the face, so that is no sign of stability either. In rev-vdW-DF2 at 275 to 400 °C a dose converts or removes nearly all of the main solid in the one layer within reach, so with a deeper reach it might go on. Near or below the simulated amounts of O*, DFT's layers rebuild the face or react, so their saturation is unsure, and a real face may go on reacting.", "rev-vdW-DF2": 0.0, "r²SCAN+rVV10": 0.0, "optB88-vdW": 0.0, "RPBE": 0.0}, {"member": "Ru(chd)(CO)3", "note": "Any metal from the precursor by itself grows at this compound face's rates, though it would soon cover the face, so such growth may be false. The precursor's carbon has no sink in the model's main runs, so any that stays shuts the face, and limits the growth by assumption. A lack of deposition by the precursor alone, or a window's upper end, is therefore no sign that it's stable. In the other limit, if its carbon can also become graphite with no barrier, which may be too easy, the precursor alone first goes on depositing at 425 °C in rev-vdW-DF2. Only bare C atoms and chains become graphite, so any other fragments can jam the face, and delay that by over 100 K.", "rev-vdW-DF2": 0.0, "r²SCAN+rVV10": 0.0, "optB88-vdW": 0.0, "RPBE": 0.0}, {"member": "Ru(dmbd)(CO)3", "note": "Any metal from the precursor by itself grows at this compound face's rates, though it would soon cover the face, so such growth may be false. The precursor's carbon has no sink in the model's main runs, so any that stays shuts the face, and limits the growth by assumption. A lack of deposition by the precursor alone, or a window's upper end, is therefore no sign that it's stable. In the other limit, if its carbon can also become graphite with no barrier, which may be too easy, the precursor alone first goes on depositing at 425 °C in rev-vdW-DF2. Only bare C atoms and chains become graphite, so any other fragments can jam the face, and delay that by over 100 K.", "rev-vdW-DF2": 0.0, "r²SCAN+rVV10": 0.0, "optB88-vdW": 0.0, "RPBE": 0.0}, {"member": "Ru(tmm)(CO)3", "note": "Any metal from the precursor by itself grows at this compound face's rates, though it would soon cover the face, so such growth may be false. The precursor's carbon has no sink in the model's main runs, so any that stays shuts the face, and limits the growth by assumption. A lack of deposition by the precursor alone, or a window's upper end, is therefore no sign that it's stable. In the other limit, if its carbon can also become graphite with no barrier, which may be too easy, the precursor alone first goes on depositing at 400 °C in rev-vdW-DF2. Only bare C atoms and chains become graphite, so any other fragments can jam the face, and delay that by over 100 K.", "rev-vdW-DF2": 0.0, "r²SCAN+rVV10": 0.0, "optB88-vdW": 0.0, "RPBE": 0.0}, {"member": "Ru3(CO)12", "note": "Any metal from the precursor by itself grows at this compound face's rates, though it would soon cover the face, so such growth may be false. The precursor's carbon has no sink in the model's main runs, so any that stays shuts the face, and limits the growth by assumption. A lack of deposition by the precursor alone, or a window's upper end, is therefore no sign that it's stable. In the other limit, if its carbon can also become graphite with no barrier, which may be too easy, the precursor alone first goes on depositing at 425 °C in rev-vdW-DF2. Only bare C atoms and chains become graphite, so any other fragments can jam the face, and delay that by over 100 K.", "rev-vdW-DF2": 0.0, "r²SCAN+rVV10": 0.0, "optB88-vdW": 0.0, "RPBE": 0.0}, {"member": "RuCl4", "note": "Any metal from the precursor by itself grows at this compound face's rates, though it would soon cover the face, so such growth may be false. RuCl3 (which is assumed to be as volatile as RuI3) leaves as fast as its vapour pressure in the model allows at 400 to 600 °C in rev-vdW-DF2; 350 to 600 °C in r²SCAN+rVV10; 425 to 650 °C in optB88-vdW. That rate is an upper bound, and the pressure can be several powers of ten off, so any etching, onset or end of growth there is unsure. Each functional takes free RuCl4 at its own lowest spin, with 0 unpaired electrons in rev-vdW-DF2, but 4 in r²SCAN+rVV10. On the face they all began from rev-vdW-DF2's spin, so one that favours another may bind it too weakly, by up to several tenths of an eV. In rev-vdW-DF2 at 150 °C more of the metal goes into Ru2Al3 than into RuAl. It counts as the film because the whole deposit is within 9 at.% of its composition. In rev-vdW-DF2 at 175 to 400 °C a dose converts or removes nearly all of the main solid in the one layer within reach, so with a deeper reach it might go on.", "rev-vdW-DF2": 0.0, "r²SCAN+rVV10": 0.0, "optB88-vdW": 0.0, "RPBE": 0.0}, {"member": "RuCp2", "note": "The precursor's carbon has no sink in the model's main runs, so any that stays shuts the face, and limits the growth by assumption. A lack of deposition by the precursor alone, or a window's upper end, is therefore no sign that it's stable. In the other limit, if its carbon can also become graphite with no barrier, which may be too easy, the precursor alone first goes on depositing at 525 °C in rev-vdW-DF2. Only bare C atoms and chains become graphite, so any other fragments can jam the face, and delay that by over 100 K.", "rev-vdW-DF2": 0.0, "r²SCAN+rVV10": 0.0, "optB88-vdW": 0.0, "RPBE": 0.0}, {"member": "RuF5", "note": "AlF or AlF3 or RuF4 (which is assumed to be as volatile as RhF4) leaves as fast as its vapour pressure in the model allows at 375 to 425 °C in rev-vdW-DF2; 150 to 175 and 450 to 650 °C in r²SCAN+rVV10; 150 to 175, 400 to 425 and 550 °C in optB88-vdW. That rate is an upper bound, and the pressure can be several powers of ten off, so any etching, onset or end of growth there is unsure. In rev-vdW-DF2 at 400 °C a dose converts or removes nearly all of the main solid in the one layer within reach, so with a deeper reach it might go on. Near or below the simulated amounts of F*, DFT's layers rebuild the face or react, so their saturation is unsure, and a real face may go on reacting.", "rev-vdW-DF2": 0.0, "r²SCAN+rVV10": 0.0, "optB88-vdW": 0.0, "RPBE": 0.0}, {"member": "RuH2(PF3)4", "note": "Any metal from the precursor by itself grows at this compound face's rates, though it would soon cover the face, so such growth may be false. AlF or AlF3 leaves as fast as its vapour pressure in the model allows at 475 to 550 °C in r²SCAN+rVV10; 425 °C in optB88-vdW. That rate is an upper bound, and the pressure can be several powers of ten off, so any etching, onset or end of growth there is unsure.", "rev-vdW-DF2": 0.0, "r²SCAN+rVV10": 0.0, "optB88-vdW": 0.0, "RPBE": 0.0}, {"member": "RuO4", "note": "Near or below the simulated amounts of O*, DFT's layers rebuild the face or react, so their saturation is unsure, and a real face may go on reacting.", "rev-vdW-DF2": 0.0, "r²SCAN+rVV10": 0.0, "optB88-vdW": 0.0, "RPBE": 0.0}, {"member": "[RuCl2(CO)3]2", "note": "Any metal from the precursor by itself grows at this compound face's rates, though it would soon cover the face, so such growth may be false. The precursor's carbon has no sink in the model's main runs, so any that stays shuts the face, and limits the growth by assumption. A lack of deposition by the precursor alone, or a window's upper end, is therefore no sign that it's stable. In the other limit, if its carbon can also become graphite with no barrier, which may be too easy, the precursor alone first goes on depositing at 475 °C in rev-vdW-DF2. Only bare C atoms and chains become graphite, so any other fragments can jam the face, and delay that by over 100 K.", "rev-vdW-DF2": 0.0, "r²SCAN+rVV10": 0.0, "optB88-vdW": 0.0, "RPBE": 0.0}], "agreement": {"margin": 25.0, "all methods but RPBE": {"on_each_member's_sign": {"agree": 0, "disagree": 0, "too_close_to_tell": 16}, "on_each_pair's_order": {"agree": 0, "disagree": 0, "too_close_to_tell": 120}}, "all methods": {"on_each_member's_sign": {"agree": 0, "disagree": 0, "too_close_to_tell": 16}, "on_each_pair's_order": {"agree": 0, "disagree": 0, "too_close_to_tell": 120}}, "r²SCAN+rVV10 against rev-vdW-DF2": {"on_each_member's_sign": {"agree": 0, "disagree": 0, "too_close_to_tell": 16}, "on_each_pair's_order": {"agree": 0, "disagree": 0, "too_close_to_tell": 120}, "mean_difference": 0.0, "mean_absolute_difference_as_percent_of_the_mean_size": null, "mean_absolute_difference_in_changes_between_members_as_percent_of_their_mean_size": null}, "optB88-vdW against rev-vdW-DF2": {"on_each_member's_sign": {"agree": 0, "disagree": 0, "too_close_to_tell": 16}, "on_each_pair's_order": {"agree": 0, "disagree": 0, "too_close_to_tell": 120}, "mean_difference": 0.0, "mean_absolute_difference_as_percent_of_the_mean_size": null, "mean_absolute_difference_in_changes_between_members_as_percent_of_their_mean_size": null}, "RPBE against rev-vdW-DF2": {"on_each_member's_sign": {"agree": 0, "disagree": 0, "too_close_to_tell": 16}, "on_each_pair's_order": {"agree": 0, "disagree": 0, "too_close_to_tell": 120}, "mean_difference": 0.0, "mean_absolute_difference_as_percent_of_the_mean_size": null, "mean_absolute_difference_in_changes_between_members_as_percent_of_their_mean_size": null}}}]}